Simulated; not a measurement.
{"formula": "FrSb2Te4", "space_group": "P-1", "property": "Bader charges", "method": {"name": "r²SCAN+rVV10, with Bader's analysis of the density", "program": "our DFT code", "known_error": "In our tests on over 100 crystals, our DFT code's and VASP's mean charges of an element differed by 0.01 e in the median, and by about 0.3 e at most, in perchlorates, where our DFT code's match a calculation with all the electrons."}, "notes": ["Sites are numbered by element in the order of the structure's list, and are given only where an element's atoms differ by 0.05 e or more.", "A Bader charge is not an oxidation state: in a salt it's usually smaller, and in an alloy it also counts how the atoms share the space.", "Our own script averages the atoms' charges, and gives any maximum of the density on a bond between two like atoms of a non-metal or metalloid to those atoms.", "The values leave out spin–orbit coupling.", "The remaining notes are on the crystal's structure and ground state.", "Nearly all the compounds of Fr from which the hull is built are copies of like elements' compounds, so a missing competing phase is likelier than usual.", "Without spin–orbit coupling, a narrow gap in r²SCAN+rVV10 of a compound of Sb, Te, Hg or Tl can be too wide as well as too narrow."], "structure": {"cell": {"a": 6.989, "b": 7.556, "c": 10.511, "alpha": 80.08, "beta": 85.25, "gamma": 74.51}, "sites": [["Fr", "2i", 0.1603, 0.1828, 0.0557], ["Sb", "2i", 0.1578, 0.1948, 0.5258], ["Sb", "2i", 0.4436, 0.6065, 0.6549], ["Te", "2i", 0.0895, 0.4895, 0.7021], ["Te", "2i", 0.219, 0.8522, 0.3865], ["Te", "2i", 0.342, 0.942, 0.754], ["Te", "2i", 0.3927, 0.6017, 0.0944]], "relaxed_in": "r²SCAN+rVV10", "starting_structure": "a guess, made by putting other elements into another crystal's structure, with its cell estimated from like compounds, by learned potentials and a fit to DFT's volumes"}, "values": {"mean_charges_e": {"Fr": 0.77, "Sb": 0.57, "Te": -0.48}, "charges_of_unlike_sites_e": {"Sb1": 0.59, "Sb2": 0.54, "Te1": -0.5, "Te2": -0.46, "Te3": -0.54, "Te4": -0.39}, "mean_basin_volumes_Å3": {"Fr": 42.1, "Sb": 28.2, "Te": 41.2}}, "ground_state": {"method": "r²SCAN+rVV10", "program": "our DFT code", "energy_above_hull_meV_per_atom": 0, "magnetic_order": "none"}, "run_times": {"this_property": ["Our DFT code, r²SCAN+rVV10 single point with Bader charges (14 atoms, 90 k-points): 57 s on 16 vCPUs (Intel Xeon)."]}}